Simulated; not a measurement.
{"material": "Cmc2₁ Ge₂ON₂(010) on R-3m LiRhO₂(0001)", "family": "junctions of semiconductors and insulators", "design": {"substrate": "LiRhO2", "film": "Ge2ON2", "fit": 1}, "method": "One abrupt interface between two stoichiometric slabs in vacuum, at 0 K, with the film strained to the substrate. Indices are on the axes of each space group's standard setting. Each crystal was relaxed beforehand in r²SCAN+rVV10 in VASP. The learned potential PET-MAD ranked its faces and endings, and with D3 chose the arrangement, and but for magnetic metals and some other magnets set the film's thinning and inner displacements and each slab's far face, which DFT holds as they are. r²SCAN+rVV10 in our DFT code (PAW, 480 eV, dipole correction) relaxed up to 6 Å on each side of the interface, and the same atoms of each slab alone, for up to three pairs of endings. The values are those of the pair with the highest work of separation less the cost of its two cuts, which is the potential's less what the bare slabs gain in DFT. Band edges are those of the unstrained bulk crystals in HSE06, plus any spin–orbit shift from r²SCAN in VASP, lined up by the atoms' potentials in each slab's middle, and followed to the interface along any field there.", "check_against_measurements": {"summary": "The valence offsets were compared with published measurements on 103 pairs, whatever face was measured, and the conduction offsets on 40, many of them derived from measured gaps. They were 0.91 and 0.93 eV off (root mean square). Half of the valence offsets were within 0.38 eV, but 19 missed by over 1 eV, and the worst by 3.9 eV. Sorted afterwards, those with a face that is said to be made neutral by a partly filled plane, or with a warning of a field, did no better than predicting no change, and those with a gap of over 6 eV were about 1.2 eV off. The work and the dipole are unchecked. About a fifth of the library was added after this comparison: most of its magnets, ordered alloys and semimetals, every crystal of over 24 atoms, and those with Pr, Nd or a noble gas.", "properties": {"valence offset": {"bar": "missed, with a mean error in a change of 0.92 eV, against a bar of 0.35 and 1.76 for predicting no change", "least_change_taken_as_resolved": "0.95 eV"}, "conduction offset": {"bar": "missed, with a mean error in a change of 0.70 eV, against a bar of 0.35 and 1.42 for predicting no change", "least_change_taken_as_resolved": "0.95 eV"}}}, "known_limit": "Our DFT code often warns that a k-mesh, which is shifted off Γ, lacks the crystal's symmetry. For 107 bulk crystals with that warning, the HSE06 gaps were within 0.1 eV of VASP's. Its effect on the slabs is untested.", "warnings": ["Nothing tests how far the two crystals would react in time, or whether this interface could be grown. Other faces, endings or oxygen contents can give very different values."], "caution": "Some of these results are doubtful; see the notes after them.", "substrate": {"formula": "LiRhO2", "space_group": "R-3m", "lattice_lengths_A": [3.034, 3.034, 13.973], "face": "(0001)", "cells_in_the_ending": 2, "outer_planes_before_relaxing": "Li, O₂ at 1.2 Å, Rh₂ at 2.3 Å", "on_the_relaxed_bare_face": "each element's outermost atom lies at a depth of 0.0 Å for Li, 0.8 Å for O and 1.9 Å for Rh", "hse06_gap_eV": 3.38, "r2scan_rvv10_gap_without_spin_orbit_coupling_eV": 1.85, "spin_orbit_coupling_included": true, "bare_ionisation_energy_eV": 3.8, "bare_electron_affinity_eV": 0.42}, "film": {"formula": "Ge2ON2", "space_group": "Cmc2_1", "lattice_lengths_A": [9.301, 5.747, 5.109], "face": "(010)", "cells_in_the_ending": 1, "outer_planes_before_relaxing": "Ge₂N₂, O₂ at 0.7 Å, Ge₂N₂ at 1.3 Å, Ge₂N₂ at 2.9 Å", "on_the_relaxed_bare_face": "each element's outermost atom lies at a depth of 0.0 Å for O, 0.2 Å for N and 0.5 Å for Ge", "note": "The lattice lengths are the unstrained crystal's, and the bare levels the strained film's.", "hse06_gap_eV": 4.46, "r2scan_rvv10_gap_without_spin_orbit_coupling_eV": 3.38, "spin_orbit_coupling_included": true, "bare_ionisation_energy_eV": 8.04, "bare_electron_affinity_eV": 3.58}, "fit": "1 cell of Ge₂ON₂(010) on 6 of LiRhO₂(0001), with [001] along [10-10], in 47.8 Å² and 166 atoms; the film is strained by +2.9% and −2.1% in the plane and +0.1% along its normal", "values": {"valence_offset_eV": -0.88, "conduction_offset_eV": 0.19, "work_of_separation_J_per_m2": 1.73, "shortest_distance_across_A": 1.79, "interface_dipole_eV": 3.36, "alignment": "straddling (type I), with the lower conduction edge in LiRhO₂ and the higher valence edge in LiRhO₂"}, "standard_errors": {}, "definitions": {"valence_offset_eV": "The film's valence edge less the substrate's.", "conduction_offset_eV": "The film's conduction edge less the substrate's.", "work_of_separation_J_per_m2": "The energy to part the interface into two relaxed slabs, with the film still strained.", "shortest_distance_across_A": "The shortest distance between an atom of the substrate and one of the film.", "interface_dipole_eV": "How far joining raises the film's levels against the substrate's, from where a common vacuum level puts them."}, "search": ["the learned potential PET-MAD, with D3's dispersion, relaxed 32 placings of 2 pairs of endings, and has a work of separation of 1.69 J/m² for this one", "LiRhO₂(0001) is made neutral by a partly filled outer plane, and ends, before relaxing and in 2 cells of its face, in Li, O₂ at 1.2 Å, Rh₂ at 2.3 Å", "Ge₂ON₂ ends, before relaxing and in one cell of its face, in Ge₂N₂, O₂ at 0.7 Å, Ge₂N₂ at 1.3 Å, Ge₂N₂ at 2.9 Å"], "other_endings": ["in the same DFT with Ge₂ON₂ ending in O, Ge₂N₂ at 0.6 Å, Ge₂N₂ at 2.2 Å, O₂ at 2.9 Å (the cut goes through a plane of O₂, and leaves it partly filled, with O), which ranks 0.47 J/m² behind: valence offset −1.26 eV, conduction offset −0.18 eV, dipole +2.74 eV and work of separation 1.40 J/m², with a bare ionisation energy of 7.80 eV for Ge₂ON₂ and Ge–O nearest across (its joined cell's furthest atom, of O, moved 0.65 Å)"], "bonding": "shortest distance across 1.79 Å (N–Li, the film's atom first); contacts within 1.17 times their covalent radii and 0.7 Å of both atoms' shortest: N–Li 6.3 per nm² at 1.79–1.99 Å, O–Li 4.2 per nm² at 1.84–1.88 Å, Ge–O 4.2 per nm² at 1.92–1.97 Å", "structure": {"cell_A": [[0.0, 5.256, 0.0], [-9.103, 0.0, 0.0], [0.0, 0.0, 51.2]], "symbols": "Li O O Rh Rh O O Li Li O O Rh Rh O O Li Li O O Rh Rh O O Li Li O O Rh Rh O O Li Li O O Rh Rh O O Li Li O O Rh Rh O O Li Li O O Rh Rh O O Li Li O O Rh Rh O O Li Li O O Rh Rh O O Li Li O O Rh Rh O O Li Li O O Rh Rh O O Li Li O O Rh Rh O O Li N N Ge Ge O O Ge Ge N N N N Ge Ge O O Ge Ge N N N N Ge Ge O O Ge Ge N N N N Ge Ge O O Ge Ge N N N N Ge Ge O O Ge Ge N N N N Ge Ge O O Ge Ge N N N N Ge Ge O O Ge Ge N N", "substrate_atoms": 96, "positions_from_the_learned_potential_A": [[-6.07, 3.55, 6.72], [-4.55, 2.68, 7.49], [-6.07, 5.22, 7.56], [-6.07, 1.75, 8.58], [-4.55, 4.39, 8.65], [-4.55, 0.91, 9.68], [-6.07, 3.47, 9.72], [-4.55, 2.63, 10.93], [-6.06, 5.25, 10.95], [-6.07, 1.75, 12.16], [-4.55, 4.38, 12.16], [-4.55, 0.88, 13.25], [-6.07, 3.5, 13.25], [-6.07, 5.26, 14.33], [-4.55, 2.63, 14.33], [-6.07, 1.75, 15.58], [-4.55, 4.38, 15.58], [-4.55, 0.88, 16.82], [-6.07, 3.5, 16.82], [-6.07, 5.26, 17.91], [-4.55, 2.63, 17.91], [-4.55, 4.38, 18.99], [-6.07, 1.75, 18.99], [-4.56, 0.91, 20.2], [-6.04, 3.57, 20.19], [-6.13, 0.03, 21.39], [-4.56, 2.61, 21.39], [-4.55, 4.41, 22.45], [-6.05, 1.75, 22.49], [-5.99, 3.51, 23.52], [-4.55, 0.91, 23.5], [-4.45, 2.61, 24.58], [-3.03, 3.55, 6.72], [-1.52, 2.68, 7.49], [-3.04, 5.22, 7.56], [-3.04, 1.75, 8.58], [-1.52, 4.39, 8.65], [-1.52, 0.91, 9.68], [-3.04, 3.47, 9.72], [-1.51, 2.63, 10.93], [-3.03, 5.25, 10.95], [-3.03, 1.75, 12.16], [-1.52, 4.38, 12.16], [-1.52, 0.88, 13.25], [-3.03, 3.5, 13.25], [-3.03, 5.26, 14.33], [-1.52, 2.63, 14.33], [-3.03, 1.75, 15.58], [-1.52, 4.38, 15.58], [-1.52, 0.88, 16.82], [-3.03, 3.5, 16.82], [-3.03, 5.26, 17.91], [-1.52, 2.63, 17.91], [-1.52, 4.38, 18.99], [-3.03, 1.75, 18.99], [-1.52, 0.85, 20.25], [-3.04, 3.56, 20.21], [-2.98, 5.23, 21.42], [-1.43, 2.61, 21.5], [-1.53, 4.34, 22.59], [-3.04, 1.75, 22.5], [-3.13, 3.5, 23.49], [-1.65, 0.81, 23.72], [-0.21, 3.54, 25.57], [-9.1, 3.55, 6.72], [-7.59, 2.68, 7.49], [-0.0, 5.22, 7.56], [-0.0, 1.75, 8.58], [-7.59, 4.39, 8.65], [-7.59, 0.91, 9.68], [-0.0, 3.47, 9.72], [-7.58, 2.63, 10.93], [-9.1, 5.25, 10.95], [-9.1, 1.75, 12.16], [-7.59, 4.38, 12.16], [-7.59, 0.88, 13.25], [-9.1, 3.5, 13.25], [-9.1, 5.26, 14.33], [-7.59, 2.63, 14.33], [-9.1, 1.75, 15.58], [-7.59, 4.38, 15.58], [-7.59, 0.88, 16.82], [-9.1, 3.5, 16.82], [-9.1, 5.26, 17.91], [-7.59, 2.63, 17.91], [-7.59, 4.38, 18.99], [-9.1, 1.75, 18.99], [-7.6, 0.85, 20.23], [-0.02, 3.46, 20.26], [-0.02, 0.01, 21.53], [-7.68, 2.64, 21.51], [-7.58, 4.4, 22.54], [-0.02, 1.74, 22.65], [-9.07, 3.52, 23.62], [-7.51, 0.87, 23.8], [-7.46, 2.83, 24.25], [-2.92, 0.05, 44.25], [-6.4, 0.05, 44.26], [-3.16, 3.64, 43.96], [-6.16, 3.64, 43.96], [-4.66, 2.88, 44.48], [-0.11, 0.63, 43.58], [-1.78, 0.78, 43.07], [-7.54, 0.79, 43.07], [-2.2, 2.59, 42.85], [-7.12, 2.6, 42.86], [-7.38, 0.01, 41.38], [-1.94, 0.01, 41.37], [-7.59, 3.45, 41.26], [-1.73, 3.44, 41.27], [-0.11, 2.95, 40.85], [-4.66, 0.43, 40.71], [-6.29, 0.81, 40.14], [-3.04, 0.81, 40.14], [-6.55, 2.63, 39.99], [-2.77, 2.62, 39.99], [-2.79, 0.0, 38.52], [-6.54, 0.0, 38.52], [-3.05, 3.44, 38.38], [-6.27, 3.45, 38.38], [-4.66, 3.04, 37.81], [-0.11, 0.41, 37.83], [-1.72, 0.82, 37.26], [-7.61, 0.81, 37.27], [-1.99, 2.63, 37.12], [-7.35, 2.63, 37.13], [-7.34, 0.0, 35.64], [-1.99, 0.0, 35.65], [-7.6, 3.44, 35.5], [-1.72, 3.45, 35.5], [-0.11, 3.04, 34.93], [-4.66, 0.41, 34.95], [-6.27, 0.82, 34.39], [-3.05, 0.81, 34.39], [-6.54, 2.63, 34.24], [-2.79, 2.63, 34.25], [-2.79, 0.0, 32.76], [-6.54, 0.0, 32.77], [-3.05, 3.44, 32.62], [-6.27, 3.45, 32.62], [-4.66, 3.04, 32.06], [-0.11, 0.41, 32.08], [-1.72, 0.82, 31.51], [-7.61, 0.81, 31.51], [-1.99, 2.63, 31.37], [-7.35, 2.63, 31.37], [-7.32, 0.01, 29.88], [-1.97, 0.02, 29.86], [-7.59, 3.44, 29.77], [-1.72, 3.45, 29.76], [-0.1, 3.08, 29.17], [-4.63, 0.31, 29.06], [-6.25, 0.82, 28.64], [-3.02, 0.82, 28.58], [-6.39, 2.65, 28.64], [-2.87, 2.66, 28.56], [-2.75, 0.0, 26.91], [-6.58, 5.23, 26.98], [-3.0, 3.43, 26.9], [-6.32, 3.4, 26.97], [-4.68, 3.05, 26.35], [-0.14, 0.14, 25.88], [-1.74, 0.93, 25.64], [-7.64, 0.87, 25.8], [-1.87, 2.66, 25.78], [-7.61, 2.62, 26.02]], "relaxed_positions_A": [[-6.07, 3.55, 6.72], [-4.55, 2.68, 7.49], [-6.07, 5.22, 7.56], [-6.07, 1.75, 8.58], [-4.55, 4.39, 8.65], [-4.55, 0.91, 9.68], [-6.07, 3.47, 9.72], [-4.55, 2.63, 10.93], [-6.06, 5.25, 10.95], [-6.07, 1.75, 12.16], [-4.55, 4.38, 12.16], [-4.55, 0.88, 13.25], [-6.07, 3.5, 13.25], [-6.07, 5.26, 14.33], [-4.55, 2.63, 14.33], [-6.07, 1.75, 15.58], [-4.55, 4.38, 15.58], [-4.55, 0.88, 16.82], [-6.07, 3.5, 16.82], [-6.07, 5.26, 17.91], [-4.55, 2.63, 17.91], [-4.55, 4.38, 18.99], [-6.07, 1.75, 18.99], [-4.55, 0.9, 20.22], [-6.04, 3.56, 20.22], [-6.13, 0.03, 21.43], [-4.57, 2.6, 21.41], [-4.55, 4.4, 22.48], [-6.06, 1.75, 22.53], [-6.0, 3.52, 23.54], [-4.55, 0.89, 23.52], [-4.45, 2.6, 24.6], [-3.03, 3.55, 6.72], [-1.52, 2.68, 7.49], [-3.04, 5.22, 7.56], [-3.04, 1.75, 8.58], [-1.52, 4.39, 8.65], [-1.52, 0.91, 9.68], [-3.04, 3.47, 9.72], [-1.51, 2.63, 10.93], [-3.03, 5.25, 10.95], [-3.03, 1.75, 12.16], [-1.52, 4.38, 12.16], [-1.52, 0.88, 13.25], [-3.03, 3.5, 13.25], [-3.03, 5.26, 14.33], [-1.52, 2.63, 14.33], [-3.03, 1.75, 15.58], [-1.52, 4.38, 15.58], [-1.52, 0.88, 16.82], [-3.03, 3.5, 16.82], [-3.03, 5.26, 17.91], [-1.52, 2.63, 17.91], [-1.52, 4.38, 18.99], [-3.03, 1.75, 18.99], [-1.52, 0.84, 20.27], [-3.05, 3.56, 20.22], [-2.98, 5.24, 21.45], [-1.44, 2.61, 21.53], [-1.54, 4.35, 22.62], [-3.05, 1.75, 22.53], [-3.13, 3.51, 23.52], [-1.65, 0.8, 23.75], [-0.21, 3.55, 25.63], [-9.1, 3.55, 6.72], [-7.59, 2.68, 7.49], [-0.0, 5.22, 7.56], [-0.0, 1.75, 8.58], [-7.59, 4.39, 8.65], [-7.59, 0.91, 9.68], [-0.0, 3.47, 9.72], [-7.58, 2.63, 10.93], [-9.1, 5.25, 10.95], [-9.1, 1.75, 12.16], [-7.59, 4.38, 12.16], [-7.59, 0.88, 13.25], [-9.1, 3.5, 13.25], [-9.1, 5.26, 14.33], [-7.59, 2.63, 14.33], [-9.1, 1.75, 15.58], [-7.59, 4.38, 15.58], [-7.59, 0.88, 16.82], [-9.1, 3.5, 16.82], [-9.1, 5.26, 17.91], [-7.59, 2.63, 17.91], [-7.59, 4.38, 18.99], [-9.1, 1.75, 18.99], [-7.59, 0.86, 20.24], [-0.02, 3.46, 20.26], [-0.02, 0.02, 21.57], [-7.68, 2.63, 21.54], [-7.59, 4.4, 22.57], [-0.03, 1.74, 22.67], [-9.09, 3.53, 23.65], [-7.51, 0.86, 23.84], [-7.47, 2.86, 24.28], [-2.91, 0.05, 44.29], [-6.4, 0.05, 44.29], [-3.15, 3.63, 43.99], [-6.15, 3.64, 43.99], [-4.65, 2.88, 44.52], [-0.1, 0.63, 43.62], [-1.78, 0.78, 43.1], [-7.53, 0.78, 43.1], [-2.19, 2.59, 42.89], [-7.12, 2.59, 42.89], [-7.38, 0.0, 41.41], [-1.93, 0.0, 41.41], [-7.58, 3.44, 41.3], [-1.73, 3.44, 41.3], [-0.1, 2.95, 40.88], [-4.66, 0.43, 40.74], [-6.28, 0.81, 40.18], [-3.03, 0.8, 40.18], [-6.54, 2.62, 40.02], [-2.76, 2.62, 40.03], [-2.79, -0.0, 38.55], [-6.53, -0.0, 38.56], [-3.05, 3.43, 38.41], [-6.26, 3.44, 38.41], [-4.65, 3.04, 37.84], [-0.1, 0.41, 37.87], [-1.71, 0.82, 37.3], [-7.6, 0.81, 37.3], [-1.98, 2.63, 37.15], [-7.34, 2.63, 37.16], [-7.34, -0.0, 35.67], [-1.98, -0.0, 35.68], [-7.6, 3.43, 35.54], [-1.71, 3.44, 35.53], [-0.1, 3.04, 34.97], [-4.66, 0.41, 34.99], [-6.27, 0.82, 34.42], [-3.05, 0.81, 34.42], [-6.53, 2.63, 34.28], [-2.79, 2.63, 34.28], [-2.79, -0.0, 32.8], [-6.53, -0.0, 32.8], [-3.05, 3.43, 32.66], [-6.26, 3.44, 32.66], [-4.65, 3.04, 32.09], [-0.1, 0.41, 32.11], [-1.71, 0.82, 31.54], [-7.6, 0.81, 31.55], [-1.98, 2.63, 31.4], [-7.34, 2.63, 31.41], [-7.31, 0.0, 29.92], [-1.97, 0.01, 29.9], [-7.58, 3.44, 29.8], [-1.72, 3.44, 29.78], [-0.09, 3.05, 29.21], [-4.62, 0.3, 29.07], [-6.24, 0.82, 28.66], [-3.01, 0.82, 28.59], [-6.38, 2.65, 28.66], [-2.85, 2.66, 28.59], [-2.74, 0.01, 26.93], [-6.57, 5.23, 27.01], [-2.99, 3.43, 26.92], [-6.31, 3.41, 26.99], [-4.68, 3.04, 26.38], [-0.13, 0.15, 25.9], [-1.73, 0.93, 25.66], [-7.63, 0.88, 25.81], [-1.88, 2.67, 25.78], [-7.6, 2.63, 26.05]], "largest_force_eV_per_A": 0.047}, "notes_on_the_results": {"warnings": ["LiRhO₂'s bare levels, and so the dipole, are those of its partly filled plane, and may be far from a real surface's. So may the line-up, where the crystals hardly bond.", "The joined cell has rearranged, moving an atom of Li in LiRhO₂ by 1.8 Å, and another search could end elsewhere.", "The crystals have begun to react or mix, and the values include that. These atoms have lost at least half of their shortest bonds to their own crystal, and are bonded to the other: 1 Li of LiRhO₂ (from O to O)."]}, "run_times": ["structure search with the learned potential PET-MAD and D3 (166 atoms): 446 s on 16 vCPUs (Intel Xeon).", "r²SCAN+rVV10 potentials and edges of a bulk crystal in our DFT code, 2 runs (4 to 10 atoms): 5 to 7 s each on 16 vCPUs (AMD EPYC).", "HSE06 band edges of a bulk crystal in our DFT code, 2 runs (4 to 10 atoms): 5 to 33 s each on 16 vCPUs (AMD EPYC).", "r²SCAN+rVV10 relaxation of a slab in our DFT code, 5 runs (70 to 166 atoms): 51 to 700 s each on 16 vCPUs (AMD EPYC, Intel Xeon).", "r²SCAN+rVV10 single point of a slab in our DFT code, 5 runs (70 to 166 atoms): 36 to 407 s each on 16 vCPUs (AMD EPYC, Intel Xeon)."]}